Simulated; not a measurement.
{"formula": "YAs3S6", "space_group": "P2_1/m", "property": "orbital make-up of the electronic states", "method": {"name": "r²SCAN+rVV10, with Löwdin's projections of the states", "program": "our DFT code", "known_error": "In our tests on 61 crystals, our DFT code and VASP agreed within 0.05 eV on a centre and 1 point on a share nine times in ten, but another choice of orbitals often changes a share by 10 to 60% of itself, and typically moves a centre by 0.1 eV, or by 0.3 for an early metal's d and 0.7 for a metal's p."}, "notes": ["Our DFT code projects the states on free atoms' orbitals, made orthogonal by Löwdin's method, and our own script averages over energy, so counts and shares are approximate.", "A shell's centre is the mean energy of the middle 80% of its filled states, over all its element's atoms, and its marks are the means around their 10% and 90% points. Its count includes its share of the bonds, so a formally empty shell has one too.", "Energies are from the valence-band top, and states are counted down to −17 eV. A shell may have gaps between its marks, so its centre is a mean and needn't be a level. Weight in a distant band can pull a mark far out, and the centre too.", "The shares of the highest filled and the lowest empty state are means over any states that are degenerate with them. Those within 0.3 eV can differ, since a flatter band nearby can outweigh that state.", "The rest of the states lies in shells that aren't named, such as most elements' outer s, or in no orbital, as between the atoms. Most metals' empty p shells aren't projected on, so their neighbours' counts and shares take in part of that weight.", "The d shell of Y is wide enough to take in part of the neighbours' states, so its weight in the filled states can be too high."], "caution": "The crystal's structure or ground state is in some doubt; see the notes after the results.", "values": {"filled_shells": {"Y 4d": {"electrons_per_atom": 1.8, "centre_eV": null, "lower_mark_eV": null, "upper_mark_eV": -1.2}, "As 4s": {"electrons_per_atom": 1.9, "centre_eV": -10.33, "lower_mark_eV": -15.1, "upper_mark_eV": -2.0}, "As 4p": {"electrons_per_atom": 2.6, "centre_eV": null, "lower_mark_eV": null, "upper_mark_eV": -1.9}, "S 3p": {"electrons_per_atom": 4.5, "centre_eV": -2.93, "lower_mark_eV": -6.3, "upper_mark_eV": -1.0}}, "shares_within_0.3_eV_of_the_valence_band_top_percent": {"S 3p": 78, "As 4p": 9, "As 4s": 8, "Y 4d": 2, "the rest": 3}, "shares_within_0.3_eV_of_the_conduction_band_bottom_percent": {"As 4p": 52, "S 3p": 20, "Y 4d": 6, "As 4s": 4, "the rest": 19}, "shares_of_the_highest_filled_state_percent": {"S 3p": 78, "As 4p": 9, "As 4s": 8, "Y 4d": 1, "the rest": 3}, "shares_of_the_lowest_empty_state_percent": {"As 4p": 56, "S 3p": 16, "Y 4d": 5, "As 4s": 4, "the rest": 20}}, "structure": {"cell": {"a": 11.205, "b": 3.626, "c": 11.377, "beta": 104.48}, "sites": [["Y", "2e", 0.1861, 0.25, 0.0307], ["As", "2e", 0.3332, 0.25, 0.4391], ["As", "2e", 0.6077, 0.25, 0.1491], ["As", "2e", 0.9508, 0.25, 0.7087], ["S", "2e", 0.1268, 0.25, 0.4452], ["S", "2e", 0.2525, 0.25, 0.7938], ["S", "2e", 0.6105, 0.25, 0.425], ["S", "2e", 0.619, 0.25, 0.9531], ["S", "2e", 0.7759, 0.25, 0.7728], ["S", "2e", 0.9683, 0.25, 0.1145]], "relaxed_in": "r²SCAN+rVV10", "starting_structure": "a guess, made by putting other elements into a known structure and scaling its cell"}, "ground_state": {"method": "r²SCAN+rVV10", "program": "our DFT code", "energy_above_hull_meV_per_atom": 43, "magnetic_order": "none"}, "notes_on_the_results": {"notes": ["Part of Y 4d lies far down, among the s bands, which pull its lower mark down to −12.7 eV, and can pull its centre too, which comes out at −3.99 eV, so neither is given as a value.", "Part of As 4p lies far down, among the s bands, which pull its lower mark down to −12.6 eV, and can pull its centre too, which comes out at −5.00 eV, so neither is given as a value.", "The remaining notes are on the crystal's structure and ground state.", "At its size, the gap in r²SCAN+rVV10 is typically 20 to 40% too narrow, by our tests, and can be under half the real one."]}, "run_times": {"this_property": ["Our DFT code, r²SCAN+rVV10 single point with density of states (20 atoms, 72 k-points, 375-point k-mesh for the density of states): 51 s on 16 vCPUs (AMD EPYC)."]}}